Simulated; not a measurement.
{"material": "R-3 MgPdF₆(11-20) on P4₂/mnm GeO₂(100)", "family": "junctions of semiconductors and insulators", "design": {"substrate": "GeO2", "film": "MgPdF6", "fit": 1}, "method": "One abrupt interface between two stoichiometric slabs in vacuum, at 0 K, with the film strained to the substrate. Indices are on the axes of each space group's standard setting. Each crystal was relaxed beforehand in r²SCAN+rVV10 in VASP. The learned potential PET-MAD ranked its faces and endings, and with D3 chose the arrangement, and but for magnetic metals and some other magnets set the film's thinning and inner displacements and each slab's far face, which DFT holds as they are. r²SCAN+rVV10 in our DFT code (PAW, 480 eV, dipole correction) relaxed up to 6 Å on each side of the interface, and the same atoms of each slab alone, for up to three pairs of endings. The values are those of the pair with the highest work of separation less the cost of its two cuts, which is the potential's less what the bare slabs gain in DFT. Band edges are those of the unstrained bulk crystals in HSE06, plus any spin–orbit shift from r²SCAN in VASP, lined up by the atoms' potentials in each slab's middle, and followed to the interface along any field there.", "check_against_measurements": {"summary": "The valence offsets were compared with published measurements on 103 pairs, whatever face was measured, and the conduction offsets on 40, many of them derived from measured gaps. They were 0.91 and 0.93 eV off (root mean square). Half of the valence offsets were within 0.38 eV, but 19 missed by over 1 eV, and the worst by 3.9 eV. Sorted afterwards, those with a face that is said to be made neutral by a partly filled plane, or with a warning of a field, did no better than predicting no change, and those with a gap of over 6 eV were about 1.2 eV off. The work and the dipole are unchecked. About a fifth of the library was added after this comparison: most of its magnets, ordered alloys and semimetals, every crystal of over 24 atoms, and those with Pr, Nd or a noble gas.", "properties": {"valence offset": {"bar": "missed, with a mean error in a change of 0.92 eV, against a bar of 0.35 and 1.76 for predicting no change", "least_change_taken_as_resolved": "0.95 eV"}, "conduction offset": {"bar": "missed, with a mean error in a change of 0.70 eV, against a bar of 0.35 and 1.42 for predicting no change", "least_change_taken_as_resolved": "0.95 eV"}}}, "known_limit": "Our DFT code often warns that a k-mesh, which is shifted off Γ, lacks the crystal's symmetry. For 107 bulk crystals with that warning, the HSE06 gaps were within 0.1 eV of VASP's. Its effect on the slabs is untested.", "warnings": ["Nothing tests how far the two crystals would react in time, or whether this interface could be grown. Other faces, endings or oxygen contents can give very different values."], "caution": "Some of these results are doubtful; see the notes after them.", "substrate": {"formula": "GeO2", "space_group": "P4_2/mnm", "lattice_lengths_A": [4.4, 4.4, 2.875], "face": "(100)", "cells_in_the_ending": 1, "outer_planes_before_relaxing": "O, Ge at 0.9 Å, O at 1.7 Å, O at 2.2 Å", "on_the_relaxed_bare_face": "each element's outermost atom lies at a depth of 0.0 Å for O and 1.0 Å for Ge", "hse06_gap_eV": 3.75, "r2scan_rvv10_gap_without_spin_orbit_coupling_eV": 2.51, "spin_orbit_coupling_included": true, "bare_ionisation_energy_eV": 9.57, "bare_electron_affinity_eV": 5.82}, "film": {"formula": "MgPdF6", "space_group": "R-3", "lattice_lengths_A": [4.859, 4.859, 13.521], "face": "(11-20)", "cells_in_the_ending": 1, "outer_planes_before_relaxing": "F, F₂ at 0.8 Å, MgPd at 1.6 Å, F₃ at 2.4 Å (the cut goes through a plane of F₃, and leaves it partly filled, with F)", "on_the_relaxed_bare_face": "each element's outermost atom lies at a depth of 0.0 Å for F, 1.5 Å for Pd and 1.9 Å for Mg", "note": "The lattice lengths are the unstrained crystal's, and the bare levels the strained film's.", "hse06_gap_eV": 4.24, "r2scan_rvv10_gap_without_spin_orbit_coupling_eV": 2.47, "spin_orbit_coupling_included": true, "bare_ionisation_energy_eV": 11.29, "bare_electron_affinity_eV": 7.05}, "fit": "1 cell of MgPdF₆(11-20) on 3 of GeO₂(100), with [1-10-1] along [01-1], in 37.9 Å² and 136 atoms; the film is strained by +2.5% and −2.4% in the plane and +0.5% along its normal", "values": {"valence_offset_eV": -1.98, "conduction_offset_eV": -1.5, "work_of_separation_J_per_m2": 0.62, "shortest_distance_across_A": 2.0, "interface_dipole_eV": -0.26, "alignment": "staggered (type II), with the lower conduction edge in MgPdF₆ and the higher valence edge in GeO₂"}, "standard_errors": {}, "definitions": {"valence_offset_eV": "The film's valence edge less the substrate's.", "conduction_offset_eV": "The film's conduction edge less the substrate's.", "work_of_separation_J_per_m2": "The energy to part the interface into two relaxed slabs, with the film still strained.", "shortest_distance_across_A": "The shortest distance between an atom of the substrate and one of the film.", "interface_dipole_eV": "How far joining raises the film's levels against the substrate's, from where a common vacuum level puts them."}, "search": ["the learned potential PET-MAD, with D3's dispersion, relaxed 32 placings, and has a work of separation of 0.68 J/m² for this one", "GeO₂ ends, before relaxing and in one cell of its face, in O, Ge at 0.9 Å, O at 1.7 Å, O at 2.2 Å", "MgPdF₆ ends, before relaxing and in one cell of its face, in F, F₂ at 0.8 Å, MgPd at 1.6 Å, F₃ at 2.4 Å (the cut goes through a plane of F₃, and leaves it partly filled, with F)"], "other_endings": [], "bonding": "shortest distance across 2.00 Å (Mg–O, the film's atom first); contacts within 1.17 times their covalent radii and 0.7 Å of both atoms' shortest: Mg–O 2.6 per nm² at 2.00 Å", "structure": {"cell_A": [[2.875, 4.4, 0.0], [-5.751, 4.4, 0.0], [0.0, 0.0, 51.84]], "symbols": "O Ge O O Ge O O Ge O O Ge O O Ge O O Ge O O Ge O O Ge O O Ge O O Ge O O Ge O O Ge O O Ge O O Ge O O Ge O O Ge O O Ge O O Ge O O Ge O O Ge O O Ge O O Ge O O Ge O O Ge O F F F Mg Pd F F F F F F Mg Pd F F F F F F Mg Pd F F F F F F Mg Pd F F F F F F Mg Pd F F F F F F Mg Pd F F F F F F Mg Pd F F F F F F Mg Pd F F F", "substrate_atoms": 72, "positions_from_the_learned_potential_A": [[-2.88, 6.0, 6.71], [-1.44, 6.52, 7.68], [-2.88, 7.6, 8.45], [-1.44, 5.32, 9.06], [-2.88, 4.4, 9.88], [-4.31, 3.54, 10.72], [-2.88, 5.74, 11.23], [-1.44, 6.6, 12.08], [-2.88, 7.46, 12.94], [-1.44, 5.26, 13.42], [-2.88, 4.4, 14.28], [-4.31, 3.54, 15.14], [-2.88, 5.74, 15.62], [-1.44, 6.6, 16.48], [-2.88, 7.46, 17.34], [-1.44, 5.26, 17.82], [-2.88, 4.4, 18.68], [-4.31, 3.53, 19.51], [-2.88, 5.74, 20.02], [-1.43, 6.57, 20.88], [-2.88, 7.51, 21.65], [-1.47, 5.35, 22.28], [-2.84, 4.28, 23.16], [-4.35, 3.66, 23.92], [-0.0, 1.6, 6.71], [-4.31, 6.52, 7.68], [0.0, 3.2, 8.45], [-4.31, 5.32, 9.06], [0.0, 0.0, 9.88], [1.44, 3.54, 10.72], [-0.0, 1.34, 11.23], [1.44, 2.2, 12.08], [-0.0, 3.06, 12.94], [-4.31, 5.26, 13.42], [0.0, 0.0, 14.28], [1.44, 3.54, 15.14], [0.0, 1.34, 15.62], [1.44, 2.2, 16.48], [-0.0, 3.06, 17.34], [-4.31, 5.26, 17.82], [0.0, 0.0, 18.68], [1.44, 3.53, 19.5], [-0.01, 1.34, 20.04], [1.43, 2.2, 20.88], [0.03, 3.14, 21.69], [-4.31, 5.4, 22.32], [-2.84, 8.72, 22.99], [1.5, 3.8, 24.08], [-0.0, 6.0, 6.71], [-1.44, 2.12, 7.68], [-2.88, 3.2, 8.45], [1.44, 5.32, 9.06], [0.0, 4.4, 9.88], [-1.44, 3.54, 10.72], [-0.0, 5.74, 11.23], [-1.44, 2.2, 12.08], [-2.88, 3.06, 12.94], [1.44, 5.26, 13.42], [0.0, 4.4, 14.28], [-1.44, 3.54, 15.14], [-0.0, 5.74, 15.62], [-1.44, 2.2, 16.48], [-2.88, 3.06, 17.34], [1.44, 5.26, 17.82], [0.0, 4.4, 18.68], [-1.44, 3.54, 19.52], [0.01, 5.73, 20.04], [-1.43, 2.23, 20.91], [-2.88, 3.1, 21.69], [1.45, 5.35, 22.3], [-0.0, 4.41, 23.12], [-1.36, 3.54, 23.89], [0.04, 0.1, 45.13], [-4.27, 6.62, 44.51], [-1.21, 2.25, 44.16], [-2.37, 3.36, 43.16], [0.28, 1.13, 43.61], [-3.97, 4.38, 43.11], [1.87, 4.43, 42.62], [-1.1, 4.62, 42.59], [0.45, 2.21, 41.97], [-2.59, 2.26, 41.65], [-2.45, 6.69, 41.68], [1.73, 3.35, 41.01], [-1.11, 5.57, 40.91], [0.25, 4.43, 40.2], [-2.48, 4.46, 40.19], [-5.53, 4.47, 40.07], [-1.1, 6.61, 39.33], [-4.11, 6.63, 39.35], [-1.1, 2.26, 39.23], [-2.57, 3.36, 38.49], [0.3, 1.16, 38.5], [-4.07, 4.44, 37.78], [1.82, 4.49, 37.67], [-1.22, 4.49, 37.63], [0.38, 2.24, 36.92], [-2.65, 2.23, 36.88], [-2.51, 6.68, 36.77], [1.74, 3.36, 36.05], [-1.14, 5.56, 36.05], [0.24, 4.44, 35.33], [-2.5, 4.49, 35.23], [-5.53, 4.49, 35.19], [-1.05, 6.64, 34.48], [-4.09, 6.63, 34.44], [-1.08, 2.28, 34.33], [-2.57, 3.36, 33.61], [0.3, 1.16, 33.61], [-4.07, 4.44, 32.89], [1.82, 4.49, 32.79], [-1.22, 4.49, 32.74], [0.38, 2.24, 32.04], [-2.65, 2.23, 31.99], [-2.51, 6.68, 31.89], [1.74, 3.36, 31.17], [-1.14, 5.56, 31.17], [0.25, 4.47, 30.44], [-2.48, 4.49, 30.3], [-0.0, 0.32, 30.24], [-0.99, 6.64, 29.61], [-4.1, 6.64, 29.44], [-0.92, 2.64, 28.96], [-2.63, 3.45, 28.66], [0.28, 1.19, 28.58], [-4.34, 4.15, 28.15], [1.77, 4.58, 27.71], [-2.25, 5.3, 27.63], [0.7, 1.91, 26.82], [-2.76, 2.19, 27.08], [-2.35, 7.41, 26.15], [1.52, 3.5, 26.1], [-1.31, 5.79, 26.06], [-0.37, 4.13, 26.26], [-2.83, 5.31, 24.92], [-0.13, 5.92, 24.47]], "relaxed_positions_A": [[-2.88, 6.0, 6.71], [-1.44, 6.52, 7.68], [-2.88, 7.6, 8.45], [-1.44, 5.32, 9.06], [-2.88, 4.4, 9.88], [-4.31, 3.54, 10.72], [-2.88, 5.74, 11.23], [-1.44, 6.6, 12.08], [-2.88, 7.46, 12.94], [-1.44, 5.26, 13.42], [-2.88, 4.4, 14.28], [-4.31, 3.54, 15.14], [-2.88, 5.74, 15.62], [-1.44, 6.6, 16.48], [-2.88, 7.46, 17.34], [-1.44, 5.26, 17.82], [-2.88, 4.4, 18.68], [-4.31, 3.54, 19.53], [-2.88, 5.73, 20.03], [-1.44, 6.58, 20.88], [-2.89, 7.51, 21.66], [-1.48, 5.36, 22.3], [-2.85, 4.27, 23.14], [-4.36, 3.7, 23.95], [-0.0, 1.6, 6.71], [-4.31, 6.52, 7.68], [0.0, 3.2, 8.45], [-4.31, 5.32, 9.06], [0.0, 0.0, 9.88], [1.44, 3.54, 10.72], [-0.0, 1.34, 11.23], [1.44, 2.2, 12.08], [0.0, 3.06, 12.94], [-4.31, 5.26, 13.42], [0.0, 0.0, 14.28], [1.44, 3.54, 15.14], [0.0, 1.34, 15.62], [1.44, 2.2, 16.48], [0.0, 3.06, 17.34], [-4.31, 5.26, 17.82], [0.0, 0.0, 18.68], [1.44, 3.54, 19.51], [-0.01, 1.34, 20.05], [1.43, 2.2, 20.87], [0.02, 3.13, 21.7], [-4.3, 5.41, 22.31], [-2.84, 8.74, 22.99], [1.49, 3.82, 24.09], [-0.0, 6.0, 6.71], [-1.44, 2.12, 7.68], [-2.88, 3.2, 8.45], [1.44, 5.32, 9.06], [0.0, 4.4, 9.88], [-1.44, 3.54, 10.72], [-0.0, 5.74, 11.23], [-1.44, 2.2, 12.08], [-2.88, 3.06, 12.94], [1.44, 5.26, 13.42], [0.0, 4.4, 14.28], [-1.44, 3.54, 15.14], [0.0, 5.74, 15.62], [-1.44, 2.2, 16.48], [-2.88, 3.06, 17.34], [1.44, 5.26, 17.82], [0.0, 4.4, 18.68], [-1.44, 3.54, 19.53], [0.0, 5.73, 20.04], [-1.44, 2.23, 20.9], [-2.89, 3.1, 21.69], [1.45, 5.36, 22.3], [-0.01, 4.41, 23.1], [-1.37, 3.56, 23.91], [0.09, 0.11, 45.12], [-4.22, 6.63, 44.5], [-1.16, 2.26, 44.15], [-2.33, 3.37, 43.15], [0.33, 1.14, 43.6], [-3.92, 4.39, 43.1], [1.92, 4.44, 42.61], [-1.05, 4.63, 42.59], [0.5, 2.22, 41.96], [-2.55, 2.27, 41.64], [-2.41, 6.71, 41.68], [1.78, 3.36, 41.0], [-1.06, 5.59, 40.9], [0.3, 4.45, 40.2], [-2.43, 4.47, 40.18], [-5.48, 4.48, 40.06], [-1.05, 6.63, 39.32], [-4.06, 6.65, 39.35], [-1.05, 2.28, 39.22], [-2.53, 3.38, 38.49], [0.35, 1.18, 38.49], [-4.03, 4.45, 37.77], [1.86, 4.5, 37.67], [-1.17, 4.5, 37.62], [0.43, 2.25, 36.91], [-2.6, 2.24, 36.87], [-2.47, 6.7, 36.76], [1.79, 3.38, 36.04], [-1.09, 5.57, 36.05], [0.29, 4.45, 35.33], [-2.45, 4.5, 35.22], [-5.48, 4.5, 35.18], [-1.01, 6.65, 34.47], [-4.04, 6.64, 34.43], [-1.03, 2.3, 34.32], [-2.53, 3.38, 33.6], [0.35, 1.18, 33.6], [-4.03, 4.45, 32.88], [1.86, 4.5, 32.78], [-1.17, 4.5, 32.74], [0.43, 2.25, 32.03], [-2.6, 2.24, 31.99], [-2.47, 6.7, 31.88], [1.79, 3.38, 31.16], [-1.09, 5.57, 31.16], [0.29, 4.48, 30.44], [-2.42, 4.5, 30.31], [0.03, 0.33, 30.26], [-0.94, 6.67, 29.62], [-4.07, 6.64, 29.46], [-0.89, 2.62, 29.03], [-2.56, 3.49, 28.6], [0.31, 1.2, 28.59], [-4.31, 4.16, 28.16], [1.81, 4.59, 27.73], [-2.17, 5.31, 27.71], [0.72, 1.94, 26.86], [-2.71, 2.24, 27.08], [-2.33, 7.41, 26.18], [1.54, 3.52, 26.07], [-1.28, 5.8, 26.1], [-0.33, 4.15, 26.29], [-2.82, 5.24, 25.08], [-0.16, 5.96, 24.5]], "largest_force_eV_per_A": 0.174}, "notes_on_the_results": {"warnings": ["Alone, the slab of MgPdF₆ has states deep in its gap, as a face that isn't fully reconstructed does. Its bare levels, the dipole and the work may therefore be far from a real surface's, and so may the line-up where the crystals hardly bond.", "The joined cell has rearranged, moving an atom of F in MgPdF₆ by 1.3 Å, and another search could end elsewhere."]}, "run_times": ["structure search with the learned potential PET-MAD and D3 (136 atoms): 495 s on 16 vCPUs (AMD EPYC).", "r²SCAN+rVV10 potentials and edges of a bulk crystal in our DFT code, 2 runs (6 to 8 atoms): 4 to 14 s each on 16 vCPUs (AMD EPYC, Intel Xeon).", "HSE06 band edges of a bulk crystal in our DFT code, 2 runs (6 to 8 atoms): 5 to 21 s each on 16 vCPUs (AMD EPYC, Intel Xeon).", "r²SCAN+rVV10 relaxation of a slab in our DFT code, 3 runs (64 to 136 atoms): 69 to 547 s each on 16 vCPUs (AMD EPYC, Intel Xeon).", "r²SCAN+rVV10 single point of a slab in our DFT code, 3 runs (64 to 136 atoms): 33 to 218 s each on 16 vCPUs (AMD EPYC)."]}